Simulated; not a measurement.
{"material": "F-43m GaAs(111)B on Pmn2₁ Cu₂HgSiSe₄(010)", "family": "junctions of semiconductors and insulators", "design": {"substrate": "Cu2HgSiSe4", "film": "GaAs", "fit": 1}, "method": "One abrupt interface between two stoichiometric slabs in vacuum, at 0 K, with the film strained to the substrate. Indices are on the axes of each space group's standard setting. Each crystal was relaxed beforehand in r²SCAN+rVV10 in VASP. The learned potential PET-MAD ranked its faces and endings, and with D3 chose the arrangement, and but for magnetic metals and some other magnets set the film's thinning and inner displacements and each slab's far face, which DFT holds as they are. r²SCAN+rVV10 in our DFT code (PAW, 480 eV, dipole correction) relaxed up to 6 Å on each side of the interface, and the same atoms of each slab alone, for up to three pairs of endings. The values are those of the pair with the highest work of separation less the cost of its two cuts, which is the potential's less what the bare slabs gain in DFT. Band edges are those of the unstrained bulk crystals in HSE06, plus any spin–orbit shift from r²SCAN in VASP, lined up by the atoms' potentials in each slab's middle, and followed to the interface along any field there.", "check_against_measurements": {"summary": "The valence offsets were compared with published measurements on 103 pairs, whatever face was measured, and the conduction offsets on 40, many of them derived from measured gaps. They were 0.91 and 0.93 eV off (root mean square). Half of the valence offsets were within 0.38 eV, but 19 missed by over 1 eV, and the worst by 3.9 eV. Sorted afterwards, those with a face that is said to be made neutral by a partly filled plane, or with a warning of a field, did no better than predicting no change, and those with a gap of over 6 eV were about 1.2 eV off. The work and the dipole are unchecked. About a fifth of the library was added after this comparison: most of its magnets, ordered alloys and semimetals, every crystal of over 24 atoms, and those with Pr, Nd or a noble gas.", "properties": {"valence offset": {"bar": "missed, with a mean error in a change of 0.92 eV, against a bar of 0.35 and 1.76 for predicting no change", "least_change_taken_as_resolved": "0.95 eV"}, "conduction offset": {"bar": "missed, with a mean error in a change of 0.70 eV, against a bar of 0.35 and 1.42 for predicting no change", "least_change_taken_as_resolved": "0.95 eV"}}}, "known_limit": "Our DFT code often warns that a k-mesh, which is shifted off Γ, lacks the crystal's symmetry. For 107 bulk crystals with that warning, the HSE06 gaps were within 0.1 eV of VASP's. Its effect on the slabs is untested.", "warnings": ["Spin–orbit coupling may close or invert Cu₂HgSiSe₄'s gap, which these edges don't allow for, so they may be out by a few tenths of an eV.", "Nothing tests how far the two crystals would react in time, or whether this interface could be grown. Other faces, endings or oxygen contents can give very different values."], "caution": "Some of these results are doubtful; see the notes after them.", "substrate": {"formula": "Cu2HgSiSe4", "space_group": "Pmn2_1", "lattice_lengths_A": [8.003, 6.772, 6.574], "face": "(010)", "cells_in_the_ending": 1, "outer_planes_before_relaxing": "Cu₂Se₂, SiSe at 1.0 Å, HgSe at 1.3 Å", "on_the_relaxed_bare_face": "each element's outermost atom lies at a depth of 0.0 Å for Se, 0.9 Å for Cu, 1.2 Å for Si and 1.3 Å for Hg", "hse06_gap_eV": 1.04, "r2scan_rvv10_gap_without_spin_orbit_coupling_eV": 0.31, "spin_orbit_coupling_included": true, "bare_ionisation_energy_eV": 5.53, "bare_electron_affinity_eV": 4.49}, "film": {"formula": "GaAs", "space_group": "F-43m", "lattice_lengths_A": [5.65, 5.65, 5.65], "face": "(111)B", "cells_in_the_ending": 4, "outer_planes_before_relaxing": "Ga, As₄ at 2.4 Å", "on_the_relaxed_bare_face": "each element's outermost atom lies at a depth of 0.0 Å for Ga and 0.9 Å for As", "note": "The lattice lengths are the unstrained crystal's, and the bare levels the strained film's.", "hse06_gap_eV": 1.31, "r2scan_rvv10_gap_without_spin_orbit_coupling_eV": 1.02, "spin_orbit_coupling_included": true, "bare_ionisation_energy_eV": 4.88, "bare_electron_affinity_eV": 3.57}, "fit": "8 cells of GaAs(111)B on 2 of Cu₂HgSiSe₄(010), with [10-1] along [100], in 105.2 Å² and 240 atoms; the film is strained by +0.2% and −5.0% in the plane and +1.2% along its normal", "values": {"valence_offset_eV": 0.89, "conduction_offset_eV": 1.15, "work_of_separation_J_per_m2": 0.78, "shortest_distance_across_A": 2.35, "interface_dipole_eV": 0.23, "alignment": "staggered (type II), with the lower conduction edge in Cu₂HgSiSe₄ and the higher valence edge in GaAs"}, "standard_errors": {"valence_offset_eV": 0.2, "conduction_offset_eV": 0.2, "interface_dipole_eV": 0.2}, "definitions": {"valence_offset_eV": "The film's valence edge less the substrate's.", "conduction_offset_eV": "The film's conduction edge less the substrate's.", "work_of_separation_J_per_m2": "The energy to part the interface into two relaxed slabs, with the film still strained.", "shortest_distance_across_A": "The shortest distance between an atom of the substrate and one of the film.", "interface_dipole_eV": "How far joining raises the film's levels against the substrate's, from where a common vacuum level puts them.", "standard_errors": "Rough allowances for tied endings, a field in a slab, charge in r²SCAN's bands or a semimetal's gap on the k-mesh. They aren't statistical, and leave out the method's own error."}, "search": ["the learned potential PET-MAD, with D3's dispersion, relaxed 32 placings of 2 pairs of endings, and has a work of separation of 0.81 J/m² for this one", "Cu₂HgSiSe₄ ends, before relaxing and in one cell of its face, in Cu₂Se₂, SiSe at 1.0 Å, HgSe at 1.3 Å", "GaAs(111)B is made neutral by a partly filled outer plane, and ends, before relaxing and in 4 cells of its face, in Ga, As₄ at 2.4 Å"], "other_endings": ["in the same DFT with GaAs ending in As₃, Ga₄ at 0.8 Å, which ranks 0.47 J/m² behind: valence offset +0.11 eV, conduction offset +0.38 eV, dipole +0.43 eV and work of separation 0.43 J/m², with a bare ionisation energy of 5.85 eV for GaAs and As–Cu nearest across (its joined cell's furthest atom, of Ga, moved 0.52 Å; less sure, for next to no gap in the joined cell and states deep in a bare slab's gap)"], "bonding": "shortest distance across 2.35 Å (As–Cu, the film's atom first); contacts within 1.17 times their covalent radii and 0.7 Å of both atoms' shortest: As–Cu 3.8 per nm² at 2.35–2.42 Å, Ga–Se 1.9 per nm² at 2.48 Å, Ga–Cu 1.9 per nm² at 2.48 Å", "structure": {"cell_A": [[0.0, 8.003, 0.0], [-13.148, 0.0, 0.0], [0.0, 0.0, 61.44]], "symbols": "Se Se Cu Cu Se Si Hg Se Se Hg Si Se Cu Cu Se Se Se Se Cu Cu Se Si Hg Se Se Hg Si Se Cu Cu Se Se Se Se Cu Cu Se Si Hg Se Se Hg Si Se Cu Cu Se Se Se Se Cu Cu Se Si Hg Se Se Hg Si Se Cu Cu Se Se Se Se Cu Cu Se Si Hg Se Se Hg Si Se Cu Cu Se Se Se Se Cu Cu Se Si Hg Se Se Hg Si Se Cu Cu Se Se Se Se Cu Cu Se Si Hg Se Se Hg Si Se Cu Cu Se Se Se Se Cu Cu Se Si Hg Se Se Hg Si Se Cu Cu Se Se Ga Ga Ga As As As As Ga Ga Ga Ga As As As As Ga Ga Ga Ga As As As As Ga Ga Ga Ga As As As As Ga Ga Ga Ga As As As As Ga Ga Ga Ga As As As As Ga Ga Ga Ga As As As As Ga Ga Ga Ga As As As As Ga Ga Ga Ga As As As As Ga Ga Ga Ga As As As As Ga Ga Ga Ga As As As As Ga Ga Ga Ga As As As As Ga Ga Ga Ga As As As As Ga Ga Ga Ga As As As As Ga", "substrate_atoms": 128, "positions_from_the_learned_potential_A": [[-5.67, 2.2, 6.86], [-5.67, 5.8, 6.86], [-3.51, 2.07, 7.73], [-3.51, 5.92, 7.73], [-2.19, 4.0, 7.59], [-6.49, 4.0, 8.0], [-13.02, 0.01, 8.16], [-2.58, 8.0, 8.3], [-5.96, 4.0, 10.25], [-3.28, 4.0, 10.13], [-3.24, 8.0, 10.48], [-5.53, 8.0, 10.68], [-6.57, 2.01, 11.43], [-6.57, 5.99, 11.43], [-2.38, 1.81, 11.56], [-2.38, 6.19, 11.56], [-5.67, 2.19, 13.67], [-5.67, 5.82, 13.67], [-3.28, 1.99, 13.8], [-3.28, 6.01, 13.8], [-2.24, 4.0, 14.57], [-6.52, 4.0, 14.79], [-0.01, 0.0, 14.97], [-2.67, 0.0, 14.98], [-5.95, 4.0, 17.02], [-3.3, 4.0, 17.03], [-3.23, 0.0, 17.21], [-5.53, 0.0, 17.43], [-6.57, 2.01, 18.2], [-6.57, 5.99, 18.2], [-2.38, 1.81, 18.33], [-2.38, 6.19, 18.33], [-5.67, 2.19, 20.44], [-5.67, 5.82, 20.44], [-3.28, 1.99, 20.58], [-3.28, 6.01, 20.58], [-2.24, 4.0, 21.35], [-6.52, 4.0, 21.56], [-0.01, 0.0, 21.75], [-2.67, 0.0, 21.76], [-5.95, 4.0, 23.79], [-3.3, 4.0, 23.8], [-3.23, 0.0, 23.98], [-5.53, 0.0, 24.2], [-6.57, 2.01, 24.97], [-6.57, 5.99, 24.97], [-2.38, 1.81, 25.1], [-2.38, 6.19, 25.1], [-5.67, 2.19, 27.22], [-5.67, 5.82, 27.22], [-3.3, 2.09, 27.33], [-3.3, 6.09, 27.32], [-2.19, 4.08, 28.0], [-6.5, 4.0, 28.36], [-13.13, 0.02, 28.56], [-2.63, 0.08, 28.39], [-5.93, 4.05, 30.64], [-3.36, 3.56, 30.31], [-3.15, 0.06, 30.61], [-5.46, 0.1, 30.98], [-6.55, 2.06, 31.96], [-6.33, 6.12, 32.18], [-2.24, 1.75, 31.82], [-2.35, 6.06, 31.34], [-12.24, 2.2, 6.86], [-12.24, 5.8, 6.86], [-10.09, 2.07, 7.73], [-10.09, 5.92, 7.73], [-8.76, 4.0, 7.59], [-13.06, 4.0, 8.0], [-6.45, 0.01, 8.16], [-9.16, 8.0, 8.3], [-12.53, 4.0, 10.25], [-9.86, 4.0, 10.13], [-9.82, 8.0, 10.48], [-12.1, 8.0, 10.68], [-13.14, 2.01, 11.43], [-13.14, 5.99, 11.43], [-8.95, 1.81, 11.56], [-8.95, 6.19, 11.56], [-12.24, 2.19, 13.67], [-12.24, 5.82, 13.67], [-9.85, 1.99, 13.8], [-9.85, 6.01, 13.8], [-8.81, 4.0, 14.57], [-13.1, 4.0, 14.79], [-6.58, 0.0, 14.97], [-9.24, 0.0, 14.98], [-12.53, 4.0, 17.02], [-9.87, 4.0, 17.03], [-9.81, 0.0, 17.21], [-12.1, 0.0, 17.43], [-13.14, 2.01, 18.2], [-13.14, 5.99, 18.2], [-8.95, 1.81, 18.33], [-8.95, 6.19, 18.33], [-12.24, 2.19, 20.44], [-12.24, 5.82, 20.44], [-9.85, 1.99, 20.58], [-9.85, 6.01, 20.58], [-8.81, 4.0, 21.35], [-13.1, 4.0, 21.56], [-6.58, 0.0, 21.75], [-9.24, 0.0, 21.76], [-12.53, 4.0, 23.79], [-9.87, 4.0, 23.8], [-9.81, 0.0, 23.98], [-12.1, 0.0, 24.2], [-13.14, 2.01, 24.97], [-13.14, 5.99, 24.97], [-8.95, 1.81, 25.1], [-8.95, 6.19, 25.1], [-12.24, 2.19, 27.22], [-12.24, 5.82, 27.22], [-9.88, 1.92, 27.32], [-9.88, 5.92, 27.33], [-8.77, 3.92, 28.01], [-13.07, 4.0, 28.36], [-6.55, 7.99, 28.56], [-9.2, 7.92, 28.39], [-12.51, 3.96, 30.64], [-9.93, 4.45, 30.33], [-9.73, 7.95, 30.61], [-12.03, 7.91, 30.98], [-12.9, 1.9, 32.18], [-13.13, 5.95, 31.96], [-8.92, 1.95, 31.35], [-8.82, 6.27, 31.83], [-7.6, 4.17, 54.58], [-10.65, 6.0, 54.57], [-7.6, 7.84, 54.58], [-9.92, 0.25, 54.49], [-12.65, 2.0, 54.47], [-9.93, 3.75, 54.49], [-13.05, 6.01, 54.41], [-13.03, 2.01, 52.01], [-9.77, 0.01, 52.01], [-13.06, 6.01, 51.92], [-9.77, 4.0, 52.01], [-8.73, 2.01, 51.1], [-11.99, 4.0, 51.1], [-8.7, 6.01, 51.13], [-11.99, 0.01, 51.1], [-12.03, 4.01, 48.67], [-8.74, 2.01, 48.67], [-12.03, 0.01, 48.67], [-8.74, 6.01, 48.67], [-7.68, 4.01, 47.82], [-10.97, 6.01, 47.82], [-7.68, 0.01, 47.82], [-10.97, 2.01, 47.82], [-10.93, 6.01, 45.37], [-7.65, 4.01, 45.37], [-10.93, 2.01, 45.37], [-7.65, 0.01, 45.37], [-0.01, 2.01, 44.51], [-9.87, 0.01, 44.51], [-0.01, 6.01, 44.51], [-9.87, 4.01, 44.51], [-9.84, 0.01, 42.07], [-13.12, 2.01, 42.07], [-9.84, 4.01, 42.07], [-13.12, 6.01, 42.07], [-12.06, 4.01, 41.21], [-8.78, 2.01, 41.21], [-12.06, 0.01, 41.21], [-8.78, 6.01, 41.21], [-8.74, 2.01, 38.77], [-12.03, 4.01, 38.77], [-8.74, 6.01, 38.77], [-12.03, 0.01, 38.77], [-10.97, 6.01, 37.86], [-7.68, 4.01, 37.86], [-10.99, 2.01, 38.12], [-7.68, 0.01, 37.85], [-7.7, 3.93, 35.35], [-11.07, 6.01, 35.36], [-7.68, 0.08, 35.33], [-11.04, 2.04, 35.79], [-10.01, 0.13, 34.68], [-0.03, 2.01, 34.57], [-10.0, 3.92, 34.6], [-0.06, 5.99, 34.33], [-10.66, 1.98, 33.1], [-1.03, 0.17, 54.58], [-4.07, 2.0, 54.57], [-1.02, 3.84, 54.58], [-3.35, 4.25, 54.49], [-6.08, 6.0, 54.47], [-3.35, 7.75, 54.49], [-6.47, 2.0, 54.41], [-6.46, 6.01, 52.01], [-3.2, 4.01, 52.01], [-6.48, 2.01, 51.92], [-3.2, 0.0, 52.01], [-2.15, 6.01, 51.1], [-5.42, 0.0, 51.1], [-2.13, 2.01, 51.13], [-5.42, 4.01, 51.1], [-5.45, 0.01, 48.67], [-2.17, 6.01, 48.67], [-5.45, 4.01, 48.67], [-2.17, 2.01, 48.67], [-1.11, 0.01, 47.82], [-4.39, 2.01, 47.82], [-1.11, 4.01, 47.82], [-4.39, 6.01, 47.82], [-4.36, 2.01, 45.37], [-1.07, 0.01, 45.37], [-4.36, 6.01, 45.37], [-1.07, 4.01, 45.37], [-6.59, 6.01, 44.51], [-3.3, 4.01, 44.51], [-6.59, 2.01, 44.51], [-3.3, 0.01, 44.51], [-3.26, 4.01, 42.07], [-6.55, 6.01, 42.07], [-3.26, 0.01, 42.07], [-6.55, 2.01, 42.07], [-5.49, 0.01, 41.21], [-2.2, 6.01, 41.21], [-5.49, 4.01, 41.21], [-2.2, 2.01, 41.21], [-2.17, 6.01, 38.77], [-5.45, 0.01, 38.77], [-2.17, 2.01, 38.77], [-5.45, 4.01, 38.77], [-4.4, 2.01, 37.86], [-1.11, 0.0, 37.85], [-4.42, 6.01, 38.12], [-1.11, 4.01, 37.86], [-1.11, 7.93, 35.33], [-4.5, 2.0, 35.35], [-1.13, 4.08, 35.35], [-4.47, 5.98, 35.79], [-3.42, 4.09, 34.61], [-6.6, 6.0, 34.57], [-3.43, 7.88, 34.67], [-6.63, 2.02, 34.33], [-4.09, 6.02, 33.1]], "relaxed_positions_A": [[-5.67, 2.2, 6.86], [-5.67, 5.8, 6.86], [-3.51, 2.07, 7.73], [-3.51, 5.92, 7.73], [-2.19, 4.0, 7.59], [-6.49, 4.0, 8.0], [-13.02, 0.01, 8.16], [-2.58, 8.0, 8.3], [-5.96, 4.0, 10.25], [-3.28, 4.0, 10.13], [-3.24, 8.0, 10.48], [-5.53, 8.0, 10.68], [-6.57, 2.01, 11.43], [-6.57, 5.99, 11.43], [-2.38, 1.81, 11.56], [-2.38, 6.19, 11.56], [-5.67, 2.19, 13.67], [-5.67, 5.82, 13.67], [-3.28, 1.99, 13.8], [-3.28, 6.01, 13.8], [-2.24, 4.0, 14.57], [-6.52, 4.0, 14.79], [-0.01, 0.0, 14.97], [-2.67, 0.0, 14.98], [-5.95, 4.0, 17.02], [-3.3, 4.0, 17.03], [-3.23, 0.0, 17.21], [-5.53, 0.0, 17.43], [-6.57, 2.01, 18.2], [-6.57, 5.99, 18.2], [-2.38, 1.81, 18.33], [-2.38, 6.19, 18.33], [-5.67, 2.19, 20.44], [-5.67, 5.82, 20.44], [-3.28, 1.99, 20.58], [-3.28, 6.01, 20.58], [-2.24, 4.0, 21.35], [-6.52, 4.0, 21.56], [-0.01, 0.0, 21.75], [-2.67, 0.0, 21.76], [-5.95, 4.0, 23.79], [-3.3, 4.0, 23.8], [-3.23, 0.0, 23.98], [-5.53, 0.0, 24.2], [-6.57, 2.01, 24.97], [-6.57, 5.99, 24.97], [-2.38, 1.81, 25.1], [-2.38, 6.19, 25.1], [-5.67, 2.19, 27.22], [-5.67, 5.82, 27.22], [-3.3, 2.09, 27.32], [-3.3, 6.09, 27.33], [-2.2, 4.08, 28.01], [-6.5, 4.0, 28.38], [-13.11, 0.01, 28.55], [-2.62, 0.1, 28.39], [-5.93, 4.04, 30.65], [-3.35, 3.56, 30.33], [-3.16, 0.06, 30.61], [-5.47, 0.1, 30.98], [-6.55, 2.05, 31.98], [-6.33, 6.13, 32.18], [-2.25, 1.74, 31.85], [-2.35, 6.06, 31.34], [-12.24, 2.2, 6.86], [-12.24, 5.8, 6.86], [-10.09, 2.07, 7.73], [-10.09, 5.92, 7.73], [-8.76, 4.0, 7.59], [-13.06, 4.0, 8.0], [-6.45, 0.01, 8.16], [-9.16, 8.0, 8.3], [-12.53, 4.0, 10.25], [-9.86, 4.0, 10.13], [-9.82, 8.0, 10.48], [-12.1, 8.0, 10.68], [-13.14, 2.01, 11.43], [-13.14, 5.99, 11.43], [-8.95, 1.81, 11.56], [-8.95, 6.19, 11.56], [-12.24, 2.19, 13.67], [-12.24, 5.82, 13.67], [-9.85, 1.99, 13.8], [-9.85, 6.01, 13.8], [-8.81, 4.0, 14.57], [-13.1, 4.0, 14.79], [-6.58, 0.0, 14.97], [-9.24, 0.0, 14.98], [-12.53, 4.0, 17.02], [-9.87, 4.0, 17.03], [-9.81, 0.0, 17.21], [-12.1, 0.0, 17.43], [-13.14, 2.01, 18.2], [-13.14, 5.99, 18.2], [-8.95, 1.81, 18.33], [-8.95, 6.19, 18.33], [-12.24, 2.19, 20.44], [-12.24, 5.82, 20.44], [-9.85, 1.99, 20.58], [-9.85, 6.01, 20.58], [-8.81, 4.0, 21.35], [-13.1, 4.0, 21.56], [-6.58, 0.0, 21.75], [-9.24, 0.0, 21.76], [-12.53, 4.0, 23.79], [-9.87, 4.0, 23.8], [-9.81, 0.0, 23.98], [-12.1, 0.0, 24.2], [-13.14, 2.01, 24.97], [-13.14, 5.99, 24.97], [-8.95, 1.81, 25.1], [-8.95, 6.19, 25.1], [-12.24, 2.19, 27.22], [-12.24, 5.82, 27.22], [-9.87, 1.91, 27.33], [-9.88, 5.91, 27.32], [-8.78, 3.92, 28.01], [-13.07, 4.0, 28.38], [-6.53, 7.99, 28.55], [-9.2, 7.91, 28.39], [-12.5, 3.97, 30.65], [-9.92, 4.45, 30.34], [-9.73, 7.95, 30.61], [-12.04, 7.91, 30.98], [-12.91, 1.88, 32.18], [-13.12, 5.96, 31.98], [-8.92, 1.94, 31.34], [-8.83, 6.27, 31.86], [-7.61, 4.16, 54.59], [-10.66, 6.0, 54.58], [-7.61, 7.84, 54.59], [-9.93, 0.25, 54.5], [-12.66, 2.0, 54.48], [-9.94, 3.75, 54.5], [-13.06, 6.0, 54.42], [-13.04, 2.0, 52.02], [-9.78, 0.01, 52.02], [-13.06, 6.01, 51.93], [-9.78, 4.0, 52.02], [-8.74, 2.0, 51.11], [-12.0, 4.0, 51.11], [-8.71, 6.0, 51.14], [-12.0, 0.01, 51.11], [-12.04, 4.01, 48.68], [-8.75, 2.01, 48.68], [-12.04, 0.01, 48.68], [-8.75, 6.01, 48.68], [-7.69, 4.01, 47.82], [-10.98, 6.01, 47.82], [-7.69, 0.0, 47.82], [-10.98, 2.01, 47.82], [-10.94, 6.01, 45.38], [-7.65, 4.01, 45.38], [-10.94, 2.01, 45.38], [-7.65, 0.01, 45.38], [-0.02, 2.01, 44.52], [-9.88, 0.0, 44.52], [-0.02, 6.01, 44.52], [-9.88, 4.01, 44.52], [-9.85, 0.01, 42.08], [-13.13, 2.01, 42.08], [-9.85, 4.01, 42.08], [-13.13, 6.01, 42.08], [-12.07, 4.01, 41.22], [-8.79, 2.01, 41.22], [-12.07, 0.0, 41.22], [-8.79, 6.01, 41.22], [-8.75, 2.01, 38.78], [-12.04, 4.01, 38.78], [-8.75, 6.01, 38.78], [-12.04, 0.01, 38.78], [-10.97, 6.01, 37.86], [-7.69, 4.01, 37.86], [-11.0, 2.01, 38.13], [-7.69, 0.01, 37.85], [-7.69, 3.91, 35.36], [-11.08, 6.01, 35.38], [-7.68, 0.1, 35.34], [-11.07, 2.04, 35.81], [-10.01, 0.13, 34.7], [-0.04, 2.02, 34.57], [-10.0, 3.91, 34.63], [-0.05, 5.99, 34.33], [-10.63, 1.98, 33.14], [-1.04, 0.16, 54.59], [-4.08, 2.0, 54.58], [-1.03, 3.83, 54.59], [-3.36, 4.25, 54.5], [-6.09, 6.0, 54.48], [-3.36, 7.75, 54.5], [-6.48, 2.0, 54.42], [-6.47, 6.0, 52.02], [-3.2, 4.01, 52.02], [-6.49, 2.0, 51.93], [-3.2, -0.0, 52.02], [-2.16, 6.0, 51.11], [-5.43, -0.0, 51.11], [-2.14, 2.0, 51.14], [-5.43, 4.01, 51.11], [-5.46, 0.01, 48.68], [-2.18, 6.01, 48.68], [-5.46, 4.01, 48.68], [-2.18, 2.01, 48.68], [-1.12, 0.0, 47.82], [-4.4, 2.01, 47.82], [-1.12, 4.01, 47.82], [-4.4, 6.01, 47.82], [-4.37, 2.01, 45.38], [-1.08, 0.01, 45.38], [-4.37, 6.01, 45.38], [-1.08, 4.01, 45.38], [-6.59, 6.01, 44.52], [-3.31, 4.01, 44.52], [-6.59, 2.01, 44.52], [-3.31, 0.0, 44.52], [-3.27, 4.01, 42.08], [-6.56, 6.01, 42.08], [-3.27, 0.01, 42.08], [-6.56, 2.01, 42.08], [-5.5, 0.0, 41.22], [-2.21, 6.01, 41.22], [-5.5, 4.01, 41.22], [-2.21, 2.01, 41.22], [-2.18, 6.01, 38.78], [-5.46, 0.01, 38.78], [-2.18, 2.01, 38.78], [-5.46, 4.01, 38.78], [-4.4, 2.01, 37.86], [-1.12, 0.01, 37.85], [-4.43, 6.0, 38.13], [-1.12, 4.01, 37.86], [-1.11, 7.91, 35.34], [-4.5, 2.0, 35.38], [-1.12, 4.1, 35.36], [-4.5, 5.98, 35.81], [-3.43, 4.1, 34.63], [-6.61, 5.99, 34.57], [-3.44, 7.88, 34.69], [-6.62, 2.02, 34.33], [-4.05, 6.02, 33.14]], "largest_force_eV_per_A": 0.035}, "notes_on_the_results": {"warnings": ["Alone, the slab of GaAs has states deep in its gap, as a face that isn't fully reconstructed does. Its bare levels, the dipole and the work may therefore be far from a real surface's, and so may the line-up where the crystals hardly bond.", "In r²SCAN's narrower gaps the two crystals' bands overlap, so charge that passes between them may make the offsets too small.", "The joined cell has rearranged, moving an atom of Ga in GaAs by 2.4 Å, and another search could end elsewhere.", "Alone, the slab of GaAs has rearranged, moving an atom of Ga by 2.6 Å, much as in the joined cell. Its bare levels are that slab's, and the work is measured against it."]}, "run_times": ["structure search with the learned potential PET-MAD and D3 (240 atoms): 628 s on 16 vCPUs (AMD EPYC).", "r²SCAN+rVV10 potentials and edges of a bulk crystal in our DFT code, 2 runs (2 to 16 atoms): 9 to 11 s each on 16 vCPUs (AMD EPYC, Intel Xeon).", "HSE06 band edges of a bulk crystal in our DFT code, 2 runs (2 to 16 atoms): 11 to 12 s each on 16 vCPUs (AMD EPYC, Intel Xeon).", "r²SCAN+rVV10 relaxation of a slab in our DFT code, 5 runs (112 to 240 atoms): 166 to 1,425 s each on 16 vCPUs (AMD EPYC, Intel Xeon).", "r²SCAN+rVV10 single point of a slab in our DFT code, 2 runs (240 atoms): 611 to 654 s each on 60 vCPUs (Intel Xeon).", "r²SCAN+rVV10 single point of a slab in our DFT code, 3 runs (112 to 128 atoms): 209 to 356 s each on 16 vCPUs (Intel Xeon)."]}